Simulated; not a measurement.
{"property": "cleavage", "host": "Si", "host_structure": "diamond-cubic", "plane": "(2 1 1)", "series": ["The cleavage of diamond-cubic Si", "The cleavage of diamond-cubic crystals on (2 1 1)"], "definition": "The work of separation is the energy to part the crystal at a cut, per unit area, and so is the sum of the two new faces' energies. The rigid one moves the two sides apart with no atom relaxed, and the traction is its slope with the opening. The cut is the one with the lowest relaxed work that was found in the plane's own cell, and the lowest work also counts any wider cell that was searched. Griffith's toughness is the stress intensity at which a sharp mode-I crack on this plane releases the lowest work, by anisotropic elasticity in plane strain. It is given as a range over the directions of the crack's front. It leaves out lattice trapping and plastic flow, so a ductile metal's real toughness is far higher. The z axis is the plane's normal, so a slab's upper face is (2 1 1).", "method": "r²SCAN in VASP 6.6.1 (a patched build), on 34 atoms that are 18.9 Å thick, in a cell of 3.85 × 9.42 Å, with about 12.5 Å of vacuum once they're apart. The learned potential PET-MAD ranked 3 cuts of the plane's own cell, and searched the lowest for other forms, in 66 relaxations from shakes and bursts of heat. It searched 3 doubled cells likewise, for reconstructions and stepped cuts, in 2928 more. r²SCAN then relaxed the starts that are listed, and every value and structure here is DFT's. No atom was added or removed, and a reconstruction of a longer period would be missed. Proposed forms in which a layer peels off, or a whole dense plane of a clean face slides onto other sites, were left out, since in a metastable crystal they begin another phase. The slab's middle, with 8 of its atoms, was held as in the crystal. The rest was relaxed on 12 k-points, and the energy is on 32 k-points, with Gaussian smearing of 0.1 eV and, where its faces differ, a dipole correction. A relaxation had that only if the slab has a gap and its two vacuum levels differ by over 1 eV. The closed cell has the same points in the plane, and its cut was opened by lengthening its third vector, with fewer points along that as it opens. All values are from plane waves to 600 eV and the PAW dataset Si. Stresses were corrected for the basis's Pulay stress. Moments, parallel on each face, were tried on the atoms that lose bonds, in the rigid cut and in any low slab with a gap under 0.6 eV. A magnetic state is given if it's over 4 meV lower, so where moments are just setting in, a traction can be too high by a few per cent of the peak. PBEsol and r²SCAN+rVV10 repeated the key energies, and the traction at r²SCAN's peak, as single points on its structures, strained to their own lattices, but for r²SCAN+rVV10, which is on r²SCAN's. HSE06 repeated the relaxed work on the unstrained structures and 6 k-points, with r²SCAN's change to the finer mesh added. The other functionals had the starting moments of r²SCAN's magnetic states, and tried no others. Bader's charges are from critic2. Its grid moves them by up to 0.05 e among the perfect crystal's like atoms, whose mean is given. In Si's buckled faces they make the raised atoms positive, though those are usually held to take the electrons, so they aren't a measure of how the dangling bonds are filled. Neighbours are listed out to 2.87 Å, or to 1.22 times the nearest one's distance if that is more, and gaps are those on the k-mesh. There is no spin–orbit coupling, zero-point motion or temperature.", "known_errors": "On the cases calculated so far, the main method missed its check against published measurements, most of them taken from abstracts or at second hand: Griffith's toughness was off by 31% (0.18 MPa√m) at the median of 37 measured planes of brittle crystals, and too low in 25, and the order was right in 92% of the pairs whose measurements differ by over 30%. The plane of lowest toughness was one that is seen to cleave most readily in 36 of 47 crystals. In a sample of planes, a finer k-mesh or a thicker slab moved the work by under 1%, but by 3% where a face reconstructs deeply. Single points in a second code, our DFT code, on the same structures gave most works within 2%, and all within about 4%. With dispersion a slab still attracts its images: twice the vacuum raised such functionals' works by up to 0.013 J/m², which is 3% of a layered crystal's. A harder search of the wider cells was then added wherever a wider form competes, except in metallic elements, but such a plane may have a still lower one. The traction is that of the cut of the lowest rigid work, and on the learned potential another cut's peak is over 10% lower in 4% of planes.", "doubts": ["Some of these results are doubtful; see the notes after them."], "rigid_work_of_separation_J_per_m2": {"r2SCAN": 4.21, "PBEsol": 4.15, "r2SCAN+rVV10": 4.49}, "relaxed_work_of_separation_J_per_m2": {"r2SCAN": 3.33, "PBEsol": 3.04, "r2SCAN+rVV10": 3.6, "HSE06": 3.38}, "relaxed_work_of_separation_in_a_wider_cell_J_per_m2": {"r2SCAN": 3.08, "PBEsol": 2.84, "r2SCAN+rVV10": 3.35, "HSE06": 3.05}, "agreement_on_the_lowest_work": "The methods span 0.51 J/m², or 17% of their mean size.", "peak_traction_GPa": {"r2SCAN": 25.6, "PBEsol": 24.3, "r2SCAN+rVV10": 26.0}, "agreement_on_the_traction": "The methods span 1.7 GPa, or 7% of their mean size.", "opening_at_the_peak_r2SCAN_ang": 0.69, "Griffith_toughness_r2SCAN_MPa_sqrt_m": [0.73, 0.75], "stiffness_along_the_normal_r2SCAN_GPa": 198, "cut": {"bonds_broken_in_the_cell": "4 Si–Si of 2.36 Å", "outermost_atoms": "1 Si on both faces", "shape": "it shares one atomic plane's atoms between the sides", "bonds_broken_per_nm2": 11.0, "rigid_work_per_broken_bond_r2SCAN_eV": 2.38}, "perfect_crystal_r2SCAN": {"space_group": "Fd-3m (227)", "conventional_cell_to_which_the_indices_refer": {"a_ang": 5.44}, "gap_eV": 0.8, "atoms": [{"element": "Si", "neighbours_ang": "4 Si at 2.356", "bader_charge_e": 0.0}]}, "rigid_opening_r2SCAN": {"columns": ["opening_ang", "energy_J_per_m2", "traction_GPa", "gap_eV", "largest_moment_muB"], "rows": ["0 | 0.0 | 0.0 | 0.87 | –", "0.15 | 0.105 | 12.8 | 0.81 | –", "0.3 | 0.358 | 20.1 | 0.74 | –", "0.45 | 0.691 | 23.9 | 0.66 | –", "0.6 | 1.063 | 25.4 | 0.56 | –", "0.69 | 1.293 | 25.6 | 0.48 | –", "0.8 | 1.574 | 25.4 | 0.39 | –", "1.05 | 2.189 | 23.4 | 0.13 | –", "1.4 | 2.924 | 17.4 | 0.0 | –", "1.9 | 3.507 | 7.66 | 0.0 | 0.21", "2.6 | 3.914 | 4.22 | 0.0 | 0.24", "3.6 | 4.175 | 1.01 | 0.0 | 0.25", "apart | 4.211 | – | 0.0 | 0.24"]}, "starts_on_the_coarser_mesh_r2SCAN": [{"start": "the rigid cut", "work_J_per_m2": 3.33, "ended": "as the one given"}, {"start": "the rigid cut", "cut": {"bonds_broken_in_the_cell": "4 Si–Si of 2.36 Å", "outermost_atoms": "2 Si on both faces", "gap_between_its_atomic_planes_ang": 1.11}, "work_J_per_m2": 3.84}, {"start": "a trial of moments", "cut": {"bonds_broken_in_the_cell": "4 Si–Si of 2.36 Å", "outermost_atoms": "2 Si on both faces", "gap_between_its_atomic_planes_ang": 1.11}, "work_J_per_m2": 3.67}, {"start": "a shake of the best", "work_J_per_m2": 3.33}, {"start": "the potential's lowest", "cells": 2, "work_J_per_m2": 3.11}, {"start": "a trial of moments", "cells": 2, "work_J_per_m2": 3.08, "ended": "as the one given"}, {"start": "a shake of the best", "cells": 2, "work_J_per_m2": 3.08}], "relaxed_slab_r2SCAN": {"slab_gap_eV": 0.3, "ionisation_energy_of_the_highest_filled_level_which_may_be_a_surface_state_eV": 4.94, "outermost_atoms_of_either_face": [{"element": "Si", "depth_ang": 0.0, "moved_outwards_ang": -0.38, "moved_sideways_ang": 1.11, "neighbours_ang": "2 Si at 2.383, 1 Si at 2.525", "bader_charge_e": 0.13}, {"element": "Si", "depth_ang": 0.57, "moved_outwards_ang": 0.17, "moved_sideways_ang": 0.61, "neighbours_ang": "1 Si at 2.360, 2 Si at 2.383, 1 Si at 2.418", "bader_charge_e": -0.04}, {"element": "Si", "depth_ang": 1.16, "moved_outwards_ang": -0.42, "moved_sideways_ang": 0.68, "neighbours_ang": "1 Si at 2.360, 2 Si at 2.406", "bader_charge_e": -0.14}, {"element": "Si", "depth_ang": 1.71, "moved_outwards_ang": 0.13, "moved_sideways_ang": 0.13, "neighbours_ang": "3 Si at 2.406, 1 Si at 2.666", "bader_charge_e": 0.06}, {"element": "Si", "depth_ang": 1.72, "moved_outwards_ang": 0.13, "moved_sideways_ang": 0.18, "neighbours_ang": "2 Si at 2.371, 1 Si at 2.525, 1 Si at 2.666", "bader_charge_e": -0.05}], "structure": {"cell_ang": [[3.847, 0.0, 0.0], [0.0, 9.422, 0.0], [0.0, 0.0, 31.4]], "atoms_ang": ["Si 5.770 -8.813 7.194", "Si 0.000 1.898 6.626", "Si 7.693 -12.433 8.336", "Si 1.923 -1.675 7.784", "Si 9.617 -15.675 9.606", "Si 3.847 -5.676 8.346", "Si 11.540 -18.865 10.703", "Si 5.770 -8.659 9.608", "Si 13.463 -21.990 11.795", "Si 7.693 -11.808 10.662", "Si 15.387 -25.126 12.917", "Si 9.617 -14.909 11.820", "Si 17.310 -28.267 14.023", "Si 11.540 -18.061 12.919", "Si 19.233 -31.408 15.133", "Si 13.463 -21.200 14.023", "Si 21.157 -34.549 16.244", "Si 15.387 -24.341 15.133", "Si 23.080 -37.689 17.354", "Si 17.310 -27.482 16.244", "Si 25.003 -40.828 18.458", "Si 19.233 -30.623 17.354", "Si 26.927 -43.980 19.557", "Si 21.157 -33.763 18.460", "Si 28.850 -47.082 20.716", "Si 23.080 -36.900 19.583", "Si 30.773 -50.231 21.770", "Si 25.003 -40.025 20.674", "Si 32.697 -53.213 23.032", "Si 26.927 -43.214 21.771", "Si 34.620 -57.215 23.593", "Si 28.850 -46.457 23.041", "Si 36.543 -60.787 24.751", "Si 30.773 -50.077 24.183"]}}, "slab_in_the_wider_cell_r2SCAN": {"cell": "3.85 × 18.84 Å", "sort": "a reconstruction of the same cut", "slab_gap_eV": 0.34, "ionisation_energy_of_the_highest_filled_level_which_may_be_a_surface_state_eV": 4.92, "moment_muB_per_cell": 4.0, "outermost_atoms_of_either_face": [{"element": "Si", "depth_ang": 0.0, "neighbours_ang": "2 Si at 2.337, 1 Si at 2.411", "bader_charge_e": 0.29, "moment_muB": 0.0}, {"element": "Si", "depth_ang": 0.47, "neighbours_ang": "2 Si at 2.352, 1 Si at 2.407", "bader_charge_e": 0.07, "moment_muB": 0.24}, {"element": "Si", "depth_ang": 0.56, "neighbours_ang": "1 Si at 2.292, 2 Si at 2.337, 1 Si at 2.616", "bader_charge_e": -0.14, "moment_muB": 0.0}, {"element": "Si", "depth_ang": 1.36, "neighbours_ang": "1 Si at 2.292, 2 Si at 2.361, 1 Si at 2.525", "bader_charge_e": -0.13, "moment_muB": 0.0}, {"element": "Si", "depth_ang": 1.45, "neighbours_ang": "2 Si at 2.344, 1 Si at 2.400", "bader_charge_e": -0.05, "moment_muB": 0.26}], "structure": {"cell_ang": [[3.847, 0.0, 0.0], [0.0, 18.845, 0.0], [0.0, 0.0, 31.4]], "atoms_ang": ["Si 5.660 -7.477 8.016", "Si 0.002 2.290 6.484", "Si 7.684 -12.689 8.488", "Si 1.923 -1.061 7.845", "Si 9.614 -15.731 9.599", "Si 3.926 -4.687 8.340", "Si 11.543 -18.765 10.804", "Si 5.756 -9.458 9.243", "Si 13.465 -21.944 11.796", "Si 7.681 -11.974 10.748", "Si 15.393 -25.134 12.855", "Si 9.612 -14.993 11.836", "Si 17.310 -28.268 14.022", "Si 11.539 -18.030 12.990", "Si 19.233 -31.408 15.133", "Si 13.463 -21.201 14.022", "Si 21.156 -34.549 16.243", "Si 15.386 -24.342 15.133", "Si 23.080 -37.690 17.353", "Si 17.310 -27.482 16.243", "Si 25.004 -40.797 18.549", "Si 19.233 -30.623 17.353", "Si 26.916 -44.020 19.609", "Si 21.160 -33.754 18.426", "Si 28.848 -47.226 20.636", "Si 23.090 -36.802 19.516", "Si 30.769 -50.553 24.336", "Si 25.014 -39.838 20.761", "Si 32.699 -53.226 22.979", "Si 26.847 -43.910 21.965", "Si 34.629 -56.844 23.443", "Si 28.847 -47.141 23.010", "Si 36.650 -61.671 24.426", "Si 30.769 -50.193 21.745", "Si 5.773 0.725 9.630", "Si -0.108 12.202 6.949", "Si 7.695 -2.328 8.365", "Si 1.913 7.376 7.932", "Si 9.695 -5.559 9.411", "Si 3.843 3.758 8.397", "Si 11.528 -9.630 10.614", "Si 5.773 1.084 7.039", "Si 13.453 -12.666 11.860", "Si 7.695 -2.243 10.740", "Si 15.383 -15.715 12.949", "Si 9.627 -5.449 11.767", "Si 17.310 -18.845 14.022", "Si 11.539 -8.671 12.826", "Si 19.233 -21.986 15.133", "Si 13.463 -11.779 14.022", "Si 21.156 -25.127 16.243", "Si 15.386 -14.919 15.133", "Si 23.080 -28.268 17.353", "Si 17.310 -18.060 16.243", "Si 25.003 -31.439 18.386", "Si 19.233 -21.201 17.353", "Si 26.930 -34.475 19.540", "Si 21.149 -24.334 18.520", "Si 28.862 -37.495 20.627", "Si 23.078 -27.524 19.579", "Si 30.787 -40.011 22.133", "Si 24.999 -30.704 20.572", "Si 32.617 -44.781 23.036", "Si 26.929 -33.738 21.777", "Si 34.619 -48.408 23.531", "Si 28.858 -36.780 22.888", "Si 36.540 -51.758 24.892", "Si 30.882 -41.992 23.360"]}}, "notes_on_the_results": {"doubts": ["The grid moves Bader's charges by up to 0.06 e among a slab's like atoms, so their mean is given, and a smaller charge means nothing.", "The wider slab's relaxation reaches its held middle, whose bonds changed by up to 2.4% and whose forces reach 0.5 eV/Å. So a thicker slab may give a lower work.", "Atoms over 2 Å below the wider slab's faces moved by up to 0.9 Å, which in a metastable crystal may begin another phase. Part of the gain would then be the crystal's, and grow with the slab's thickness.", "From either of two starts, a single point for PBEsol's value kept under half the moments of the state that it repeats, so it may be another magnetic state's."]}, "run_times": ["r²SCAN relaxation of the crystal, in VASP (2 atoms): 70 s on 16 vCPUs (AMD EPYC).", "a search of cuts and their faces on the learned potential PET-MAD (34 atoms): 260 s on 16 vCPUs (AMD EPYC).", "r²SCAN relaxation of a slab, in VASP, 6 runs (34 to 68 atoms): 789 to 4,533 s each on 32 vCPUs (AMD EPYC, Intel Xeon).", "r²SCAN trial of moments, in VASP (34 atoms): 520 s on 32 vCPUs (AMD EPYC).", "r²SCAN relaxation of a slab, from a shake, in VASP, 2 runs (34 to 68 atoms): 525 to 5,866 s each on 32 vCPUs (AMD EPYC).", "r²SCAN single point of a slab, in VASP, 9 runs (34 to 68 atoms): 120 to 7,349 s each on 32 vCPUs (AMD EPYC, Intel Xeon).", "r²SCAN single point of the closed cell, in VASP, 2 runs (34 atoms): 49 to 179 s each on 32 vCPUs (AMD EPYC).", "r²SCAN single point of a partly opened cut, in VASP, 11 runs (34 atoms): 135 to 2,160 s each on 32 vCPUs (AMD EPYC, Intel Xeon).", "PBEsol relaxation of the crystal, in VASP (2 atoms): 32 s on 16 vCPUs (AMD EPYC).", "PBEsol single point of the closed cell, in VASP (34 atoms): 89 s on 32 vCPUs (AMD EPYC).", "PBEsol single point of a slab, in VASP, 6 runs (34 to 68 atoms): 204 to 1,929 s each on 32 vCPUs (AMD EPYC, Intel Xeon).", "PBEsol single point of a partly opened cut, in VASP (34 atoms): 105 s on 32 vCPUs (Intel Xeon).", "r²SCAN+rVV10 single point of the closed cell, in VASP (34 atoms): 141 s on 32 vCPUs (AMD EPYC).", "r²SCAN+rVV10 single point of a slab, in VASP, 4 runs (34 to 68 atoms): 187 to 4,100 s each on 32 vCPUs (AMD EPYC, Intel Xeon).", "r²SCAN+rVV10 single point of a partly opened cut, in VASP (34 atoms): 458 s on 32 vCPUs (AMD EPYC).", "HSE06 single point of the closed cell, in VASP (34 atoms): 325 s on 32 vCPUs (AMD EPYC).", "HSE06 single point of a slab, in VASP, 3 runs (34 to 68 atoms): 866 to 12,805 s each on 32 vCPUs (AMD EPYC).", "a search of faces in a wider cell on the learned potential PET-MAD, 6 runs (68 atoms): 1,825 to 4,483 s each on 16 vCPUs (AMD EPYC).", "r²SCAN phonons and stiffness of the unstrained crystal, in VASP (32 atoms): 748 s on 32 vCPUs (AMD EPYC)."]}